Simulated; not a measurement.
{"material": "Pnnm NiSb₂(010) on Ia-3 Pr₂O₃(110)", "family": "metals on semiconductors and insulators", "design": {"substrate": "Pr2O3 Ia-3", "film": "NiSb2", "fit": 1}, "method": "One abrupt interface between two stoichiometric slabs in vacuum, at 0 K, with the film strained to the substrate. Indices are on the axes of each space group's standard setting. Each crystal was relaxed beforehand in r²SCAN+rVV10 in VASP. The learned potential PET-MAD ranked its faces and endings, and with D3 chose the arrangement, and but for magnetic metals and some other magnets set the film's thinning and inner displacements and each slab's far face, which DFT holds as they are. r²SCAN+rVV10 in our DFT code (PAW, 480 eV, dipole correction) relaxed up to 6 Å on each side of the interface, and the same atoms of each slab alone, for up to three pairs of endings. The values are those of the pair with the highest work of separation less the cost of its two cuts, which is the potential's less what the bare slabs gain in DFT. Band edges are those of the unstrained bulk crystals in HSE06, plus any spin–orbit shift from r²SCAN in VASP, lined up by the atoms' potentials in each slab's middle, and followed to the interface along any field there.", "check_against_measurements": {"summary": "The barriers were compared with published measurements on 249 pairs, whatever face was measured and with a pair's two barriers related by its measured gap, and were 0.45 eV off for electrons and 0.53 for holes (root mean square), with the largest misses on wide gaps. Their differences between two substrates under one metal beat predicting none, though for electrons only narrowly without the gaps of over 5 eV, but those between two metals on one substrate didn't: they were 0.44 eV off against 0.38, though 70% of those measured at 0.2 eV or more had the right sign. The works were compared with those of 62 pairs, mostly from liquid drops on ceramics or glass and then raised by 28% (the median by which the solid metals' calculated surface energies exceed their liquids' measured surface tensions), and were 0.76 J/m² too high on average, most of all on nitrides, SiC and diamond, and their differences were worse than predicting none (1.04 against 0.54 J/m²). The dipole is unchecked. Where two metals' barriers were calculated to differ by 0.65 eV or more, the measured difference was typically a third of that, so a ranking of metals is the calculation's, and may not hold in real contacts. The 25 electron barriers that were calculated at 0.6 eV or less, with 1.5 eV or more for holes, were 0.5 eV too low on average. About a fifth of the library was added after this comparison: most of its magnets, ordered alloys and semimetals, every crystal of over 24 atoms, and those with Pr, Nd or a noble gas. Eleven electron barriers with those metals, seven of them Cr's, were then 0.77 eV off, or 0.43 without Cr on BN, which was 2.2 eV too low. Three more were stopped unfinished.", "properties": {"electron barrier": {"bar": "missed, with an error in a change of substrate of 0.63 eV, against a bar of 0.40 and 1.31 for predicting no change", "least_change_taken_as_resolved": "0.65 eV"}, "hole barrier": {"bar": "missed, with an error in a change of substrate of 0.80 eV, against a bar of 0.40 and 1.71 for predicting no change", "least_change_taken_as_resolved": "0.8 eV"}}, "failed": {"a barrier's change between two metals on one substrate": "an error of 0.44 eV, against a bar of 0.40 and 0.38 for predicting no change", "work of separation": "an error in a change of 1.04 J/m², against a bar of 0.45 and 0.54 for predicting no change"}}, "known_limit": "Against measurements of liquid metals on crystals with a gap, this method's works of separation did worse than predicting no change. They are those of ideal, clean faces, and can be many times the measured ones, above all on diamond, SiC and nitrides.", "warnings": ["The 4f electrons of Pr are held in the core, as for a trivalent atom, by pslibrary's PAW files with an added f projector that was set by agreement with VASP.", "Only those faces of Pr₂O₃ that have small cells were tried, so it may have one of lower energy.", "In real Pr₂O₃, 4f levels can lie inside this gap, which may then be narrower by over 1 eV, with a higher valence edge, and neither code has them.", "Nothing tests how far the two crystals would react in time, or whether this interface could be grown. Other faces, endings or oxygen contents can give very different values."], "substrate": {"formula": "Pr2O3", "space_group": "Ia-3", "lattice_lengths_A": [11.216, 11.216, 11.216], "face": "(110)", "cells_in_the_ending": 1, "outer_planes_before_relaxing": "Pr₃O₃, PrO₃ at 0.4 Å, PrO₃ at 2.0 Å, Pr₃O₂ at 2.3 Å", "on_the_relaxed_bare_face": "each element's outermost atom lies at a depth of 0.0 Å for Pr and 0.0 Å for O", "hse06_gap_eV": 5.04, "r2scan_rvv10_gap_without_spin_orbit_coupling_eV": 4.01, "spin_orbit_coupling_included": true, "bare_ionisation_energy_eV": 5.37, "bare_electron_affinity_eV": 0.33}, "film": {"formula": "NiSb2", "space_group": "Pnnm", "lattice_lengths_A": [5.172, 6.294, 3.848], "face": "(010)", "cells_in_the_ending": 1, "outer_planes_before_relaxing": "Sb, Ni at 0.9 Å, Sb at 1.8 Å", "on_the_relaxed_bare_face": "each element's outermost atom lies at a depth of 0.0 Å for Sb and 1.1 Å for Ni", "note": "The lattice lengths are the unstrained crystal's, and the bare levels the strained film's.", "bare_work_function_eV": 4.75}, "fit": "9 cells of NiSb₂(010) on 2 of Pr₂O₃(110), with [201] along [001], in 177.9 Å² and 308 atoms; the film is strained by +2.2% and −2.8% in the plane and +0.2% along its normal", "values": {"electron_barrier_eV": 2.79, "hole_barrier_eV": 2.26, "work_of_separation_J_per_m2": 0.66, "shortest_distance_across_A": 1.99, "interface_dipole_eV": 1.64}, "standard_errors": {"electron_barrier_eV": 0.06, "hole_barrier_eV": 0.06, "interface_dipole_eV": 0.04, "shortest_distance_across_A": 0.01}, "definitions": {"electron_barrier_eV": "The substrate's conduction edge less the Fermi level.", "hole_barrier_eV": "The Fermi level less the substrate's valence edge.", "work_of_separation_J_per_m2": "The energy to part the interface into two relaxed slabs, with the film still strained.", "shortest_distance_across_A": "The shortest distance between an atom of the substrate and one of the film.", "interface_dipole_eV": "How far joining raises the film's levels against the substrate's, from where a common vacuum level puts them.", "standard_errors": "Rough allowances for tied endings, a field in a slab, charge in r²SCAN's bands or a semimetal's gap on the k-mesh. They aren't statistical, and leave out the method's own error."}, "search": ["the learned potential PET-MAD, with D3's dispersion, relaxed 64 placings of 2 pairs of endings, and has a work of separation of 0.74 J/m² for this one", "Pr₂O₃ ends, before relaxing and in one cell of its face, in Pr₃O₃, PrO₃ at 0.4 Å, PrO₃ at 2.0 Å, Pr₃O₂ at 2.3 Å", "NiSb₂ ends, before relaxing and in one cell of its face, in Sb, Ni at 0.9 Å, Sb at 1.8 Å", "the potential has no spin, and was given La in place of Pr"], "other_endings": ["in the same DFT with Pr₂O₃ ending in PrO₃, Pr₃O₂ at 0.4 Å, O at 0.6 Å, Pr₃O₃ at 2.2 Å, which ranks 0.00 J/m² behind: electron barrier 2.66 eV, hole barrier 2.38 eV, dipole +1.56 eV and work of separation 0.66 J/m², with a bare ionisation energy of 5.57 eV for Pr₂O₃ and Sb–O nearest across (its joined cell's furthest atom, of Sb, moved 0.54 Å)", "another pair of endings ties with the first, in this ranking or in the potential's alone, so its values could have come first"], "bonding": "shortest distance across 1.99 Å (Sb–O, the film's atom first); contacts within 1.17 times their covalent radii and 0.7 Å of both atoms' shortest: Sb–O 1.1 per nm² at 1.99–2.01 Å, Sb–Pr 5.6 per nm² at 3.17–3.89 Å, Ni–Pr 0.6 per nm² at 3.64 Å", "structure": {"cell_A": [[6.476, 9.158, 0.0], [-12.951, 9.158, 0.0], [0.0, 0.0, 46.08]], "symbols": "O Pr O O Pr Pr O O Pr O Pr O O O Pr Pr O O O Pr O Pr O O Pr Pr O O Pr O Pr O O O Pr Pr O O O Pr O Pr O O Pr Pr O O Pr O Pr O O O Pr Pr O O O Pr O Pr O O Pr Pr O O Pr O Pr O O O Pr Pr O O O Pr O Pr O O Pr Pr O O Pr O Pr O O O Pr Pr O O O Pr O Pr O O Pr Pr O O Pr O Pr O O O Pr Pr O O O Pr O Pr O O Pr Pr O O Pr O Pr O O O Pr Pr O O O Pr O Pr O O Pr Pr O O Pr O Pr O O O Pr Pr O O O Pr O Pr O O Pr Pr O O Pr O Pr O O O Pr Pr O O O Pr O Pr O O Pr Pr O O Pr O Pr O O O Pr Pr O O O Pr Sb Ni Sb Sb Ni Sb Sb Ni Sb Sb Ni Sb Sb Ni Sb Sb Ni Sb Sb Ni Sb Sb Ni Sb Sb Ni Sb Sb Ni Sb Sb Ni Sb Sb Ni Sb Sb Ni Sb Sb Ni Sb Sb Ni Sb Sb Ni Sb Sb Ni Sb Sb Ni Sb Sb Ni Sb Sb Ni Sb Sb Ni Sb Sb Ni Sb Sb Ni Sb Sb Ni Sb Sb Ni Sb Sb Ni Sb Sb Ni Sb Sb Ni Sb Sb Ni Sb Sb Ni Sb Sb Ni Sb Sb Ni Sb Sb Ni Sb Sb Ni Sb Sb Ni Sb Sb Ni Sb", "substrate_atoms": 200, "positions_from_the_learned_potential_A": [[0.87, 4.52, 6.99], [-8.26, 9.44, 7.03], [-8.87, 11.68, 7.05], [-5.89, 15.51, 7.18], [1.65, 2.37, 7.27], [-8.05, 16.09, 7.25], [2.63, 7.42, 7.25], [-3.91, 11.22, 7.52], [-1.38, 4.42, 7.44], [-10.4, 9.2, 7.6], [1.79, 5.71, 8.78], [5.58, 8.24, 8.97], [-7.38, 10.07, 9.05], [-8.67, 14.77, 8.98], [-8.25, 12.4, 9.18], [-1.76, 7.76, 9.09], [-5.89, 12.74, 9.28], [2.22, 3.32, 9.31], [-0.55, 5.71, 9.27], [-4.99, 10.46, 9.4], [-0.78, 9.09, 10.89], [4.68, 6.99, 10.97], [2.2, 6.82, 10.95], [-0.52, 2.43, 11.12], [-4.83, 13.75, 11.19], [-8.09, 9.17, 11.2], [-5.92, 15.9, 11.24], [-8.68, 11.52, 11.4], [-11.14, 11.34, 11.4], [-5.67, 9.2, 11.49], [-1.42, 7.88, 12.96], [-5.94, 12.57, 13.03], [-8.67, 15.05, 13.05], [-0.53, 5.57, 13.13], [1.81, 6.0, 13.2], [-4.66, 10.58, 13.2], [2.19, 3.65, 13.27], [0.89, 8.29, 13.35], [-12.07, 10.03, 13.37], [-8.29, 12.73, 13.44], [4.12, 9.15, 14.87], [-5.05, 13.87, 14.95], [-2.46, 7.11, 14.97], [-8.94, 11.14, 15.08], [4.86, 6.87, 15.18], [1.62, 2.29, 15.18], [-0.78, 2.6, 15.28], [2.46, 6.63, 15.4], [1.81, 9.02, 15.42], [-7.36, 13.75, 15.5], [-4.66, 10.17, 16.93], [2.35, 3.7, 17.0], [-0.89, 5.45, 17.02], [-11.91, 10.09, 17.1], [-1.81, 7.74, 17.17], [-8.29, 12.32, 17.17], [0.53, 8.17, 17.23], [5.43, 7.85, 17.32], [-7.01, 10.32, 17.33], [1.42, 5.86, 17.4], [-7.25, 13.67, 18.83], [1.42, 2.43, 18.91], [-4.28, 11.4, 18.93], [2.71, 7.0, 19.05], [-8.09, 9.16, 19.15], [-1.62, 4.58, 19.15], [-9.18, 11.31, 19.25], [-2.19, 6.92, 19.37], [-7.9, 15.89, 19.39], [0.78, 4.65, 19.46], [-7.92, 12.49, 20.99], [0.5, 7.99, 20.94], [-11.88, 10.41, 20.97], [-7.0, 10.17, 21.04], [-4.69, 10.63, 21.25], [1.82, 5.96, 21.17], [5.48, 8.21, 21.18], [-5.55, 12.93, 21.38], [-8.83, 14.63, 21.22], [-1.83, 8.2, 21.35], [1.08, 4.47, 22.81], [-8.21, 9.27, 22.94], [-8.9, 11.57, 22.93], [-5.66, 15.77, 23.13], [-11.29, 11.38, 23.2], [-8.08, 16.04, 23.17], [2.47, 7.13, 23.23], [-4.04, 11.29, 23.52], [-1.35, 4.47, 23.32], [-10.56, 9.08, 23.54], [1.98, 5.43, 24.89], [5.64, 8.42, 24.8], [-6.97, 10.2, 24.69], [-8.53, 14.24, 24.48], [-8.28, 12.17, 25.23], [-1.67, 7.67, 25.0], [-5.64, 12.72, 25.67], [-10.6, 12.34, 25.21], [-0.3, 5.93, 24.86], [-4.91, 10.29, 25.49], [-2.37, 13.68, 6.99], [1.46, 9.44, 7.03], [0.85, 11.68, 7.05], [-2.65, 6.36, 7.18], [-1.59, 11.52, 7.27], [-4.81, 6.93, 7.25], [-7.09, 7.42, 7.25], [-0.67, 2.06, 7.52], [-4.61, 13.58, 7.44], [-0.68, 9.2, 7.6], [-7.92, 5.71, 8.78], [-4.13, 8.24, 8.97], [2.33, 10.07, 9.05], [-5.43, 5.61, 8.98], [1.46, 12.4, 9.18], [-5.0, 16.92, 9.09], [-2.65, 3.58, 9.28], [-1.02, 12.48, 9.31], [-3.79, 14.87, 9.27], [-1.75, 1.3, 9.4], [-10.49, 9.09, 10.89], [-5.03, 6.99, 10.97], [-7.51, 6.82, 10.95], [-3.76, 11.59, 11.12], [-1.59, 4.59, 11.19], [1.62, 9.17, 11.2], [-2.68, 6.74, 11.24], [1.04, 11.52, 11.4], [-1.43, 11.34, 11.4], [4.04, 9.2, 11.49], [-4.66, 17.03, 12.96], [-2.71, 3.42, 13.03], [-5.43, 5.89, 13.05], [-3.77, 14.73, 13.13], [-7.9, 6.0, 13.2], [-1.42, 1.42, 13.2], [-1.05, 12.8, 13.27], [-8.83, 8.29, 13.35], [-2.35, 10.03, 13.37], [1.42, 12.73, 13.44], [-5.59, 9.15, 14.87], [-1.81, 4.72, 14.95], [-5.7, 16.26, 14.97], [0.78, 11.14, 15.08], [-4.86, 6.87, 15.18], [-1.62, 11.45, 15.18], [-4.01, 11.75, 15.28], [-7.25, 6.63, 15.4], [-7.9, 9.02, 15.42], [-4.12, 4.59, 15.5], [-1.42, 1.01, 16.93], [-0.89, 12.86, 17.0], [-4.12, 14.6, 17.02], [-2.19, 10.09, 17.1], [-5.05, 16.9, 17.17], [1.42, 12.32, 17.17], [-9.18, 8.17, 17.23], [-4.28, 7.85, 17.32], [2.71, 10.32, 17.33], [-1.81, 15.02, 17.4], [-4.01, 4.51, 18.83], [-1.81, 11.58, 18.91], [-1.05, 2.24, 18.93], [-7.01, 7.0, 19.05], [1.62, 9.16, 19.15], [-4.86, 13.74, 19.15], [0.53, 11.31, 19.25], [-5.43, 16.07, 19.37], [-4.66, 6.73, 19.39], [-2.46, 13.81, 19.46], [-4.68, 3.31, 20.96], [-9.14, 7.96, 20.99], [-2.21, 10.59, 21.1], [2.69, 10.16, 21.07], [-1.42, 1.38, 21.13], [-7.91, 5.94, 21.23], [-4.27, 8.27, 21.18], [-2.34, 3.71, 21.24], [-5.59, 5.49, 21.3], [-5.01, 17.27, 21.4], [-2.3, 13.75, 23.07], [1.44, 9.24, 22.92], [0.68, 11.71, 22.93], [-2.43, 6.61, 23.0], [-1.66, 11.45, 23.28], [-4.86, 6.9, 23.24], [-7.28, 7.13, 23.29], [-0.76, 2.05, 23.29], [-4.67, 13.68, 23.63], [-0.89, 9.18, 23.48], [-7.92, 5.73, 25.08], [-3.87, 8.45, 24.72], [2.37, 10.09, 24.78], [-5.6, 5.39, 24.81], [1.48, 12.39, 25.08], [-5.12, 17.0, 25.17], [-2.78, 3.52, 24.81], [-1.16, 12.42, 25.65], [-3.72, 15.19, 25.22], [4.52, 10.43, 25.15], [3.26, 8.06, 39.09], [-8.23, 15.51, 37.96], [2.48, 5.29, 37.44], [5.05, 7.51, 35.84], [2.22, 4.36, 35.0], [-8.53, 14.46, 34.13], [3.37, 8.34, 32.76], [-8.16, 15.55, 31.88], [2.56, 5.51, 31.07], [5.15, 7.4, 29.5], [2.16, 4.4, 28.93], [-8.66, 14.34, 27.89], [-6.09, 16.2, 39.09], [-4.63, 14.49, 37.96], [-6.88, 13.43, 37.44], [-4.31, 15.65, 35.84], [-7.14, 12.5, 35.0], [-4.93, 13.44, 34.13], [-5.96, 16.46, 32.75], [-4.6, 14.51, 31.81], [-6.81, 13.59, 30.99], [-4.26, 15.51, 29.38], [-7.26, 12.47, 28.84], [-5.2, 13.13, 27.64], [1.82, 2.97, 39.09], [-9.67, 10.42, 37.96], [-11.91, 9.36, 37.44], [-9.34, 11.58, 35.84], [-5.7, 17.59, 35.0], [-9.97, 9.37, 34.13], [1.93, 3.27, 32.75], [-9.63, 10.47, 31.87], [-11.82, 9.53, 31.06], [-9.45, 11.49, 29.47], [-5.54, 17.55, 28.88], [-9.87, 9.22, 27.75], [-2.49, 15.18, 39.09], [-1.04, 13.47, 37.96], [-3.28, 12.41, 37.44], [-7.18, 5.48, 35.84], [-3.54, 11.49, 35.0], [-1.33, 12.42, 34.13], [-8.89, 6.3, 32.73], [-1.08, 13.49, 31.81], [-3.27, 12.55, 30.86], [-7.26, 5.29, 29.35], [-3.64, 11.4, 28.62], [-1.43, 12.03, 27.66], [-7.53, 11.11, 39.09], [-6.07, 9.4, 37.96], [-8.32, 8.34, 37.44], [-5.74, 10.56, 35.84], [-8.58, 7.42, 35.0], [-6.37, 8.35, 34.13], [-7.43, 11.41, 32.73], [-6.08, 9.46, 31.83], [-8.27, 8.5, 31.0], [-5.86, 10.41, 29.34], [-8.54, 7.38, 28.82], [-6.42, 8.03, 27.67], [-5.37, 5.01, 39.09], [-3.91, 3.3, 37.96], [0.32, 11.39, 37.44], [-3.59, 4.46, 35.84], [0.06, 10.47, 35.0], [2.26, 11.4, 34.13], [-5.35, 5.28, 32.74], [-3.92, 3.35, 31.89], [0.35, 11.57, 31.0], [-3.63, 4.32, 29.52], [0.07, 10.4, 28.84], [2.31, 11.11, 27.96], [-3.93, 10.09, 39.09], [-2.47, 8.38, 37.96], [-4.72, 7.32, 37.44], [-2.15, 9.55, 35.84], [-4.98, 6.4, 35.0], [-2.77, 7.33, 34.13], [-3.87, 10.44, 32.7], [-2.5, 8.47, 31.88], [-4.7, 7.51, 31.05], [-2.21, 9.42, 29.47], [-5.05, 6.32, 28.92], [-2.9, 7.08, 27.96], [-1.78, 3.99, 39.09], [-0.32, 2.28, 37.96], [3.92, 10.38, 37.44], [0.01, 3.44, 35.84], [3.66, 9.45, 35.0], [-0.61, 1.23, 34.13], [-1.7, 4.28, 32.76], [-0.27, 2.33, 31.9], [4.0, 10.58, 31.09], [-0.02, 3.34, 29.55], [3.77, 9.39, 28.96], [-0.49, 1.01, 27.97], [-0.34, 9.08, 39.09], [1.12, 7.37, 37.96], [-1.12, 6.31, 37.44], [1.45, 8.53, 35.84], [-1.38, 5.38, 35.0], [0.83, 6.32, 34.13], [-0.27, 9.39, 32.75], [1.15, 7.45, 31.9], [-1.07, 6.53, 31.1], [1.48, 8.43, 29.52], [-1.41, 5.36, 29.0], [0.68, 6.2, 27.92]], "relaxed_positions_A": [[0.87, 4.52, 6.99], [-8.26, 9.44, 7.03], [-8.87, 11.68, 7.05], [-5.89, 15.51, 7.18], [1.65, 2.37, 7.27], [-8.05, 16.09, 7.25], [2.63, 7.42, 7.25], [-3.91, 11.22, 7.52], [-1.38, 4.42, 7.44], [-10.4, 9.2, 7.6], [1.79, 5.71, 8.78], [5.58, 8.24, 8.97], [-7.38, 10.07, 9.05], [-8.67, 14.77, 8.98], [-8.25, 12.4, 9.18], [-1.76, 7.76, 9.09], [-5.89, 12.74, 9.28], [2.22, 3.32, 9.31], [-0.55, 5.71, 9.27], [-4.99, 10.46, 9.4], [-0.78, 9.09, 10.89], [4.68, 6.99, 10.97], [2.2, 6.82, 10.95], [-0.52, 2.43, 11.12], [-4.83, 13.75, 11.19], [-8.09, 9.17, 11.2], [-5.92, 15.9, 11.24], [-8.68, 11.52, 11.4], [-11.14, 11.34, 11.4], [-5.67, 9.2, 11.49], [-1.42, 7.88, 12.96], [-5.94, 12.57, 13.03], [-8.67, 15.05, 13.05], [-0.53, 5.57, 13.13], [1.81, 6.0, 13.2], [-4.66, 10.58, 13.2], [2.19, 3.65, 13.27], [0.89, 8.29, 13.35], [-12.07, 10.03, 13.37], [-8.29, 12.73, 13.44], [4.12, 9.15, 14.87], [-5.05, 13.87, 14.95], [-2.46, 7.11, 14.97], [-8.94, 11.14, 15.08], [4.86, 6.87, 15.18], [1.62, 2.29, 15.18], [-0.78, 2.6, 15.28], [2.46, 6.63, 15.4], [1.81, 9.02, 15.42], [-7.36, 13.75, 15.5], [-4.66, 10.17, 16.93], [2.35, 3.7, 17.0], [-0.89, 5.45, 17.02], [-11.91, 10.09, 17.1], [-1.81, 7.74, 17.17], [-8.29, 12.32, 17.17], [0.53, 8.17, 17.23], [5.43, 7.85, 17.32], [-7.01, 10.32, 17.33], [1.42, 5.86, 17.4], [-7.25, 13.67, 18.83], [1.42, 2.43, 18.91], [-4.28, 11.4, 18.93], [2.71, 7.0, 19.05], [-8.09, 9.16, 19.15], [-1.62, 4.58, 19.15], [-9.18, 11.31, 19.25], [-2.19, 6.92, 19.37], [-7.9, 15.89, 19.39], [0.78, 4.65, 19.46], [-7.9, 12.48, 20.92], [0.49, 7.98, 20.93], [-11.88, 10.43, 20.97], [-6.99, 10.16, 21.03], [-4.69, 10.63, 21.19], [1.83, 5.99, 21.11], [5.46, 8.23, 21.16], [-5.56, 12.92, 21.37], [-8.84, 14.62, 21.24], [-1.86, 8.18, 21.33], [1.04, 4.5, 22.8], [-8.25, 9.29, 22.85], [-8.93, 11.62, 22.88], [-5.66, 15.74, 23.07], [-11.31, 11.38, 23.15], [-8.09, 16.04, 23.12], [2.48, 7.16, 23.18], [-4.04, 11.28, 23.48], [-1.36, 4.46, 23.36], [-10.57, 9.1, 23.49], [1.96, 5.43, 24.75], [5.62, 8.41, 24.74], [-7.02, 10.19, 24.64], [-8.52, 14.32, 24.57], [-8.35, 12.15, 25.11], [-1.73, 7.69, 24.91], [-5.65, 12.72, 25.66], [-10.63, 12.32, 25.2], [-0.33, 5.92, 24.98], [-4.96, 10.29, 25.37], [-2.37, 13.68, 6.99], [1.46, 9.44, 7.03], [0.85, 11.68, 7.05], [-2.65, 6.36, 7.18], [-1.59, 11.52, 7.27], [-4.81, 6.93, 7.25], [-7.09, 7.42, 7.25], [-0.67, 2.06, 7.52], [-4.61, 13.58, 7.44], [-0.68, 9.2, 7.6], [-7.92, 5.71, 8.78], [-4.13, 8.24, 8.97], [2.33, 10.07, 9.05], [-5.43, 5.61, 8.98], [1.46, 12.4, 9.18], [-5.0, 16.92, 9.09], [-2.65, 3.58, 9.28], [-1.02, 12.48, 9.31], [-3.79, 14.87, 9.27], [-1.75, 1.3, 9.4], [-10.49, 9.09, 10.89], [-5.03, 6.99, 10.97], [-7.51, 6.82, 10.95], [-3.76, 11.59, 11.12], [-1.59, 4.59, 11.19], [1.62, 9.17, 11.2], [-2.68, 6.74, 11.24], [1.04, 11.52, 11.4], [-1.43, 11.34, 11.4], [4.04, 9.2, 11.49], [-4.66, 17.03, 12.96], [-2.71, 3.42, 13.03], [-5.43, 5.89, 13.05], [-3.77, 14.73, 13.13], [-7.9, 6.0, 13.2], [-1.42, 1.42, 13.2], [-1.05, 12.8, 13.27], [-8.83, 8.29, 13.35], [-2.35, 10.03, 13.37], [1.42, 12.73, 13.44], [-5.59, 9.15, 14.87], [-1.81, 4.72, 14.95], [-5.7, 16.26, 14.97], [0.78, 11.14, 15.08], [-4.86, 6.87, 15.18], [-1.62, 11.45, 15.18], [-4.01, 11.75, 15.28], [-7.25, 6.63, 15.4], [-7.9, 9.02, 15.42], [-4.12, 4.59, 15.5], [-1.42, 1.01, 16.93], [-0.89, 12.86, 17.0], [-4.12, 14.6, 17.02], [-2.19, 10.09, 17.1], [-5.05, 16.9, 17.17], [1.42, 12.32, 17.17], [-9.18, 8.17, 17.23], [-4.28, 7.85, 17.32], [2.71, 10.32, 17.33], [-1.81, 15.02, 17.4], [-4.01, 4.51, 18.83], [-1.81, 11.58, 18.91], [-1.05, 2.24, 18.93], [-7.01, 7.0, 19.05], [1.62, 9.16, 19.15], [-4.86, 13.74, 19.15], [0.53, 11.31, 19.25], [-5.43, 16.07, 19.37], [-4.66, 6.73, 19.39], [-2.46, 13.81, 19.46], [-4.65, 3.31, 20.9], [-9.17, 7.97, 20.96], [-2.21, 10.55, 21.07], [2.71, 10.16, 21.07], [-1.41, 1.41, 21.11], [-7.89, 5.98, 21.14], [-4.29, 8.27, 21.18], [-2.33, 3.74, 21.27], [-5.59, 5.47, 21.28], [-5.04, 17.29, 21.35], [-2.32, 13.76, 23.0], [1.42, 9.25, 22.85], [0.68, 11.71, 22.88], [-2.43, 6.59, 23.0], [-1.65, 11.44, 23.15], [-4.88, 6.87, 23.19], [-7.28, 7.18, 23.23], [-0.76, 2.07, 23.29], [-4.65, 13.65, 23.57], [-0.9, 9.21, 23.46], [-7.93, 5.7, 24.91], [-3.94, 8.38, 24.75], [2.35, 10.05, 24.77], [-5.62, 5.35, 24.75], [1.48, 12.34, 24.98], [-5.13, 16.96, 25.03], [-2.77, 3.51, 24.86], [-1.15, 12.39, 25.62], [-3.77, 15.1, 25.25], [4.51, 10.42, 25.09], [3.25, 8.04, 39.06], [-8.24, 15.49, 37.93], [2.47, 5.27, 37.41], [5.04, 7.49, 35.81], [2.21, 4.35, 34.97], [-8.54, 14.44, 34.1], [3.35, 8.35, 32.72], [-8.17, 15.56, 31.86], [2.57, 5.53, 30.97], [5.18, 7.42, 29.48], [2.22, 4.31, 28.88], [-8.62, 14.34, 27.82], [-6.1, 16.18, 39.06], [-4.64, 14.47, 37.93], [-6.89, 13.41, 37.41], [-4.31, 15.63, 35.81], [-7.15, 12.49, 34.97], [-4.94, 13.42, 34.1], [-5.97, 16.45, 32.72], [-4.6, 14.48, 31.8], [-6.82, 13.6, 30.95], [-4.26, 15.49, 29.41], [-7.29, 12.47, 28.8], [-5.21, 13.11, 27.56], [1.81, 2.95, 39.06], [-9.68, 10.4, 37.93], [-11.92, 9.34, 37.41], [-9.35, 11.56, 35.81], [-5.71, 17.58, 34.97], [-9.98, 9.35, 34.1], [1.94, 3.28, 32.69], [-9.63, 10.45, 31.86], [-11.82, 9.52, 31.03], [-9.44, 11.36, 29.44], [-5.48, 17.54, 28.85], [-9.83, 9.18, 27.6], [-2.5, 15.16, 39.06], [-1.04, 13.46, 37.93], [-3.29, 12.4, 37.41], [-7.19, 5.46, 35.81], [-3.55, 11.47, 34.97], [-1.34, 12.4, 34.1], [-8.89, 6.29, 32.7], [-1.08, 13.46, 31.79], [-3.26, 12.52, 30.83], [-7.3, 5.22, 29.32], [-3.68, 11.39, 28.59], [-1.47, 11.96, 27.56], [-7.54, 11.09, 39.06], [-6.08, 9.39, 37.93], [-8.32, 8.33, 37.41], [-5.75, 10.55, 35.81], [-8.59, 7.4, 34.97], [-6.38, 8.33, 34.1], [-7.44, 11.41, 32.7], [-6.08, 9.45, 31.82], [-8.26, 8.49, 30.97], [-5.89, 10.37, 29.32], [-8.55, 7.35, 28.8], [-6.46, 8.01, 27.58], [-5.38, 4.99, 39.06], [-3.92, 3.28, 37.93], [0.31, 11.38, 37.41], [-3.59, 4.44, 35.81], [0.05, 10.45, 34.97], [2.26, 11.39, 34.1], [-5.35, 5.29, 32.7], [-3.93, 3.34, 31.87], [0.35, 11.55, 30.94], [-3.67, 4.28, 29.49], [0.03, 10.36, 28.79], [2.26, 11.07, 27.89], [-3.94, 10.08, 39.06], [-2.48, 8.37, 37.93], [-4.73, 7.31, 37.41], [-2.16, 9.53, 35.81], [-4.99, 6.38, 34.97], [-2.78, 7.32, 34.1], [-3.89, 10.42, 32.68], [-2.51, 8.44, 31.86], [-4.7, 7.51, 30.97], [-2.24, 9.38, 29.43], [-5.11, 6.29, 28.87], [-2.96, 7.01, 27.88], [-1.78, 3.97, 39.06], [-0.32, 2.26, 37.93], [3.91, 10.36, 37.41], [0.0, 3.42, 35.81], [3.65, 9.44, 34.97], [-0.62, 1.21, 34.1], [-1.7, 4.28, 32.71], [-0.27, 2.32, 31.88], [4.0, 10.59, 31.01], [-0.01, 3.28, 29.5], [3.78, 9.37, 28.88], [-0.44, 0.97, 27.86], [-0.34, 9.06, 39.06], [1.11, 7.35, 37.93], [-1.13, 6.29, 37.41], [1.44, 8.51, 35.81], [-1.39, 5.36, 34.97], [0.82, 6.3, 34.1], [-0.28, 9.37, 32.71], [1.14, 7.43, 31.86], [-1.07, 6.54, 31.0], [1.47, 8.38, 29.42], [-1.43, 5.29, 28.92], [0.69, 6.05, 27.84]], "largest_force_eV_per_A": 0.043}, "run_times": ["structure search with the learned potential PET-MAD and D3 (308 atoms): 573 s on 16 vCPUs (Intel Xeon).", "r²SCAN+rVV10 potentials and edges of a bulk crystal in our DFT code (40 atoms): 12 s on 16 vCPUs (AMD EPYC).", "HSE06 band edges of a bulk crystal in our DFT code (40 atoms): 119 s on 60 vCPUs (AMD EPYC).", "r²SCAN+rVV10 relaxation of a slab in our DFT code (308 atoms): 2,817 s on 60 vCPUs (Intel Xeon).", "r²SCAN+rVV10 single point of a slab in our DFT code, 2 runs (308 atoms): 629 to 1,118 s each on 60 vCPUs (Intel Xeon).", "r²SCAN+rVV10 relaxation of a slab in our DFT code, 5 runs (108 to 308 atoms): 278 to 3,899 s each on 16 vCPUs (Intel Xeon).", "r²SCAN+rVV10 single point of a slab in our DFT code, 3 runs (108 to 200 atoms): 192 to 630 s each on 16 vCPUs (Intel Xeon).", "r²SCAN+rVV10 relaxation of a slab in our DFT code, with no result as it stopped with an error, 2 runs: 1,140 to 1,344 s each on 16 vCPUs (Intel Xeon)."]}